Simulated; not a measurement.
{"series": "Zr in place of Au at the dislocations of Au", "what_changes": "the dislocation", "about": "These values are gathered from the members' own records, and the series may have further members that aren't given here. A pair of members is compared in the methods that have both. The methods disagree on it if two put it in opposite orders, each by more than any stated margin, and it's otherwise too close to tell if one is within that margin. Signs are counted likewise. A percentage is null where the mean size is within the margin. Agreement between methods doesn't show that they're right.", "quantities": [{"quantity": "the binding energy at the best place found, in eV (positive for attraction)", "methods_and_checks": ["Plane-wave PAW DFT, on periodic arrays of dislocations 1 to 4 nm apart. PBEsol relaxed the structures, or RPBE those of Fe, Co and Ni, and the other methods are single points. This kind of calculation narrowly missed its check against measurements. r²SCAN gave 9 of 13 bindings within a factor of 1.5 (median error 18%), while H in Al, N in Fe, O in Ta and Ag in Al were 36 to 70% too weak. Differences between like cases had 13 of 16 signs right, but a median error of 53%, where 50% was allowed. That covers only the hosts Al, Fe, Ni, Cu, Ag, Ta and W."], "members": [{"member": "1/2⟨110⟩ 60° dislocation", "PBEsol": 0.03, "r²SCAN": 0.0, "RPBE": -0.04}, {"member": "1/2⟨110⟩ edge dislocation", "PBEsol": 0.07, "r²SCAN": 0.09, "RPBE": 0.06}], "agreement": {"margin": 0.03, "all methods": {"on_each_member's_sign": {"agree": 1, "disagree": 0, "too_close_to_tell": 1}, "on_each_pair's_order": {"agree": 1, "disagree": 0}}, "r²SCAN against PBEsol": {"on_each_member's_sign": {"agree": 1, "disagree": 0, "too_close_to_tell": 1}, "on_each_pair's_order": {"agree": 1, "disagree": 0}, "mean_difference": -0.005, "mean_absolute_difference_as_percent_of_the_mean_size": 50.0, "mean_absolute_difference_in_changes_between_members_as_percent_of_their_mean_size": 125.0}, "RPBE against PBEsol": {"on_each_member's_sign": {"agree": 1, "disagree": 0, "too_close_to_tell": 1}, "on_each_pair's_order": {"agree": 1, "disagree": 0}, "mean_difference": -0.04, "mean_absolute_difference_as_percent_of_the_mean_size": 80.0, "mean_absolute_difference_in_changes_between_members_as_percent_of_their_mean_size": 150.0}}}]}